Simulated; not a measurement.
{"formula": "RaMnS3", "space_group": "P6_3/mmc", "property": "effective masses", "method": {"name": "r²SCAN without spin–orbit coupling or phonons, as the bare bands' conductivity masses, averaged over each edge's carriers at 300 K", "program": "The DFT code and BoltzTraP2 26.3.1", "known_error": "We have no test on magnets, whose masses depend strongly on the functional."}, "notes": ["A carrier's mass is the harmonic mean over directions.", "The distance to the next band is the least at one k-point, among the states within 0.1 eV of the edge.", "The masses are averaged over magnetic domains.", "The moments are held in their order, which a real crystal may have lost at 300 K. Another order, even of nearly the same energy, can halve or double a heavy mass.", "The remaining notes are on the crystal's structure and ground state.", "Nearly all the compounds of Ra from which the hull is built are copies of like elements' compounds, so a missing competing phase is likelier than usual.", "r²SCAN can choose the wrong magnetic order, or give one to a crystal that really has none."], "caution": "Some of these results are doubtful; see the notes after them.", "values": {"electron_mass_mₑ": 0.79, "electron_masses_by_direction_mₑ": {"in the ab plane": 1.0, "along c": 0.54}, "electron_density_of_states_mass_mₑ": 0.79, "effective_density_of_conduction_states_at_300_K_per_cm3": 1.8e+19, "distance_to_the_next_conduction_band_of_its_spin_eV": 0.16, "hole_mass_mₑ": 0.88, "hole_masses_by_direction_mₑ": {"in the ab plane": 0.78, "along c": 1.2}, "hole_density_of_states_mass_mₑ": 0.88, "effective_density_of_valence_states_at_300_K_per_cm3": 2.1e+19, "distance_to_the_next_valence_band_of_its_spin_eV": 0.19}, "structure": {"cell": {"a": 6.83, "c": 5.768}, "sites": [["Ra", "2c", "1/3", "2/3", 0.25], ["Mn", "2a", 0, 0, 0], ["S", "6h", 0.8433, 0.6866, 0.25]], "relaxed_in": "r²SCAN", "starting_structure": "a guess, made by putting other elements into another crystal's structure, with its cell estimated from like compounds, by learned potentials and a fit to DFT's volumes"}, "ground_state": {"method": "r²SCAN", "program": "dft", "energy_above_hull_meV_per_atom": 0, "magnetic_order": "antiferromagnetic"}, "notes_on_the_results": {"notes": ["The gap of these bands, 0.37 eV, is well under HSE06's, 0.78, but HSE06 can overstate the gaps of such compounds, so either may be the nearer.", "The real crystal may be a metal, without these band edges.", "The magnetic cell is twice as large as the crystal's primitive cell. That folds the bands, so the next band can be the same one, brought from another wavevector.", "The remaining notes are on the crystal's structure and ground state.", "Without a U, the gap in r²SCAN of a compound with moments on an open d shell can be several times too narrow."]}, "run_times": {"this_property": ["r²SCAN single point with band energies, 6 runs (20 atoms, 80 k-points, spin-polarised): from 32 s (bands at 28 k-points) to 2.0 min (bands at 146 k-points) on 16 vCPUs, summing to 7.8 min.", "BoltzTraP2, band interpolation and Boltzmann transport (20 atoms, 20 bands, 371 irreducible k-points): 12 s on 4 vCPUs (AMD EPYC).", "Together these used 2.1 vCPU-hours."]}}